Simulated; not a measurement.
{"formula": "Os2NBr8", "space_group": "P-1", "property": "magnetic ground state among collinear orders", "method": {"name": "r²SCAN+rVV10", "program": "dft", "known_error": "On insulators without a U in our tests, it told rightly whether a magnet has a net moment or is an antiferromagnet in 124 of 135, missed measured ordered moments by 0.4 μB on average, and gave an order to 9 of 22 that really have none. Its competing phases and elements may have used any of our builds. Put on one zero, their energies agreed within 0.13 meV per atom in nine of ten, but about one magnetic run in fifty ended in another state."}, "notes": ["The moments are spins alone, and a site's is that within a sphere whose radius is about 0.4 of its atom's shortest bond. That holds only a third to three quarters of a 4d or 5d ion's spin.", "A label such as Br2 counts that element's sites, in the structure's order.", "The values with spin–orbit coupling rest on a further run, with no atom moved and the spins started along c. All the others leave it out.", "Without a U, the gap in r²SCAN+rVV10 of a compound with moments on an open d shell can be several times too narrow.", "The magnetic orders were compared without spin–orbit coupling, which is strong on Os, and can change which is lowest."], "caution": "Some of these results are doubtful; see the notes after them.", "structure": {"cell": {"a": 6.584, "b": 6.857, "c": 6.613, "alpha": 91.44, "beta": 84.08, "gamma": 82.62}, "sites": [["Os", "2i", 0.0486, 0.2311, 0.087], ["N", "1a", 0, 0, 0], ["Br", "2i", 0.1177, 0.5878, 0.2023], ["Br", "2i", 0.2164, 0.1162, 0.3814], ["Br", "2i", 0.2868, 0.6979, 0.7098], ["Br", "2i", 0.3768, 0.2082, 0.8749]], "relaxed_in": "r²SCAN+rVV10", "starting_structure": "a guess, made by putting other elements into another crystal's structure, and relaxing or resizing it with learned potentials"}, "values": {"magnetic_order": "antiferromagnetic", "kind_of_order_is_decided_in_this_method": true, "net_moment_μB_per_formula_unit": 0.0, "site_moments_μB": {"Os": [0.35, -0.35], "N": [0.09, -0.09], "Br2": [0.09, -0.09], "Br3": [0.13, -0.13], "Br4": [0.13, -0.13]}, "with_spin_orbit": {"sizes_of_spin_moments_μB": {"Os": 0.31}}, "without_it_on_the_same_k_points": {"sizes_of_spin_moments_μB": {"Os": 0.35}}, "list_of_orders": [{"order": "the ground state's order (spins opposed in none of the Os–Os pairs at 3.50 Å, all at 3.87 Å, all at 6.25 Å and none at 6.32 Å)", "energy_meV_per_magnetic_atom": -21}, {"order": "spins opposed in none of the Os–Os pairs at 3.50 Å, all at 3.87 Å, all at 6.25 Å and all at 6.32 Å", "energy_meV_per_magnetic_atom": -20}, {"order": "spins opposed in none of the Os–Os pairs at 3.50 Å, all at 3.87 Å, none at 6.25 Å and all at 6.32 Å", "energy_meV_per_magnetic_atom": -18.2}, {"order": "spins opposed in none of the Os–Os pairs at 3.50 Å, all at 3.87 Å, none at 6.25 Å and none at 6.32 Å", "energy_meV_per_magnetic_atom": -16.2}, {"order": "spins opposed in all of the Os–Os pairs at 3.50 Å, none at 3.87 Å, none at 6.25 Å and all at 6.32 Å", "energy_meV_per_magnetic_atom": -11.9}, {"order": "parallel spins", "energy_meV_per_magnetic_atom": 0}]}, "ground_state": {"method": "r²SCAN+rVV10", "program": "dft", "energy_above_hull_meV_per_atom": 1}, "notes_on_the_results": {"notes": ["By their coarse meshes of k-points, the list's energies can be several meV off.", "Spins are parallel out to 3.50 Å, and opposed in all of the Os–Os pairs at 3.88 Å. The spins form alternating (1 −1 2) layers, 2.8 Å apart. The pairs that N bridges at over 140° are Os–N–Os at 3.50 Å (180°), all parallel.", "This is the lowest state found from 17 collinear starts. The list's distances and energies, per Os, are from rougher runs with fewer k-points, on the structure relaxed from parallel spins. With the two compared states relaxed and with the full k-points, this state lies 29 meV per Os below parallel spins. The list leaves out further states, from −11.9 up."]}}